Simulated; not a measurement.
{"formula": "RaFe2S3", "space_group": "Amm2", "property": "effective masses", "method": {"name": "r²SCAN without spin–orbit coupling or phonons, as the bare bands' conductivity masses, averaged over each edge's carriers at 300 K", "program": "The DFT code and BoltzTraP2 26.3.1"}, "notes": ["A carrier's mass is the harmonic mean over directions.", "The distance to the next band is the least at one k-point, among the states within 0.1 eV of the edge.", "The masses are averaged over magnetic domains.", "The moments are held in their order, which a real crystal may have lost at 300 K. Another order, even of nearly the same energy, can halve or double a heavy mass.", "The remaining notes are on the crystal's structure and ground state.", "Nearly all the compounds of Ra from which the hull is built are copies of like elements' compounds, so a missing competing phase is likelier than usual.", "r²SCAN can choose the wrong magnetic order, or give one to a crystal that really has none."], "caution": "Some of these results are doubtful; see the notes after them.", "values": {"electron_mass_mₑ": 33, "electron_masses_by_direction_mₑ": {"along b": 30, "along a": 32, "along c": 39}, "electron_density_of_states_mass_mₑ": 16, "effective_density_of_conduction_states_at_300_K_per_cm3": 1.6e+21, "distance_to_the_next_conduction_band_of_its_spin_eV": 0.0, "hole_mass_mₑ": 12, "hole_masses_by_direction_mₑ": {"along c": 8.9, "along b": 13, "along a": 16}, "hole_density_of_states_mass_mₑ": 11, "effective_density_of_valence_states_at_300_K_per_cm3": 8.9e+20, "distance_to_the_next_valence_band_of_its_spin_eV": 0.01}, "structure": {"cell": {"a": 5.309, "b": 8.936, "c": 11.779}, "sites": [["Ra", "2a", 0, 0, 0], ["Ra", "2b", 0.5, 0, 0.3772], ["Fe", "8f", 0.2393, 0.1449, 0.6871], ["S", "2a", 0, 0, 0.5567], ["S", "2b", 0.5, 0, 0.7998], ["S", "4d", 0, 0.2142, 0.3058], ["S", "4e", 0.5, 0.2145, 0.0758]], "relaxed_in": "r²SCAN", "starting_structure": "a guess, made by putting other elements into another crystal's structure, with its cell estimated from like compounds, by learned potentials and a fit to DFT's volumes"}, "ground_state": {"method": "r²SCAN", "program": "dft", "energy_above_hull_meV_per_atom": 0, "magnetic_order": "antiferromagnetic"}, "notes_on_the_results": {"notes": ["HSE06 puts a band edge in another valley, so the masses may differ from these.", "The gap of these bands, 1.13 eV, is well under HSE06's, 2.16, but HSE06 can overstate the gaps of such compounds, so either may be the nearer.", "The magnetic cell is twice as large as the crystal's primitive cell. That folds the bands, so the next band can be the same one, brought from another wavevector.", "The remaining notes are on the crystal's structure and ground state.", "The crystal's relaxation began in space group Cmcm with 12 atoms in the primitive cell, and didn't keep that symmetry.", "Without a U, the gap in r²SCAN of a compound with moments on an open d shell can be several times too narrow."], "on_the_method": {"known_error": "We have no test on magnets or on bands as narrow as its electrons' and holes', whose masses depend strongly on the functional, and whose real carriers often hop as small polarons."}}, "run_times": {"this_property": ["r²SCAN single point with band energies, 6 runs (24 atoms, 75 k-points, spin-polarised): from 1.8 min (bands at 16 k-points) to 17 min (bands at 223 k-points) on 16 vCPUs, summing to 45 min.", "BoltzTraP2, band interpolation and Boltzmann transport (24 atoms, 22 bands, 231 irreducible k-points): 6 s on 4 vCPUs (Intel Xeon).", "Together these used 12 vCPU-hours."]}}